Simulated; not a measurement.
{"title": "A radical breaks one of a surface atom's bonds (the etchant: Cl; the surface: Ge(111), with one Cl on each top Ge atom; the site: 1; the bond: to *Ge (a back bond); the atom's end groups: Cl₂; the atom's bonds to the solid: 2; the atom that the radical attacks: the reacting one; the earlier steps: 1 × Cl₂)", "sort": "a radical breaks one of a surface atom's bonds", "series": [{"series": "A radical breaks one of a surface atom's bonds (the surface: Ge(111), with one Cl on each top Ge atom; the site: 1; the bond: to *Ge (a back bond); the atom's end groups: Cl₂; the atom's bonds to the solid: 2; the atom that the radical attacks: the reacting one; the earlier steps: 1 × Cl₂)", "what_changes": "the etchant", "here": "Cl"}, {"series": "A radical breaks one of a surface atom's bonds (the etchant: Cl; the atom's end groups: Cl₂; the atom's bonds to the solid: 2; the atom that the radical attacks: the reacting one; the earlier steps: 1 × Cl₂; the kind of bond: one to the solid)", "what_changes": "the surface and its site, and where an atom has unlike bonds the one that breaks", "here": "Ge(111), with one Cl on each top Ge atom; site 1; (*Ge)₂GeCl₂; bond to *Ge (a back bond)"}, {"series": "A radical breaks one of a surface atom's bonds (the etchant: Cl; the surface: Ge(111), with one Cl on each top Ge atom; the site: 1; the atom's end groups at first: Cl; the atom that the radical attacks: the reacting one; the kind of bond: one to the solid; the earlier steps' gas: Cl₂)", "what_changes": "the number of earlier steps on that atom", "here": "1, (*Ge)₂GeCl₂, bond to *Ge (a back bond)"}, {"series": "A radical breaks one of a surface atom's bonds (the etchant: X; the surface: Ge(111), with one X on each top Ge atom; the site: 1; the bond: to *Ge (a back bond); the atom's end groups: X₂; the atom's bonds to the solid: 2; the atom that the radical attacks: the reacting one; the earlier steps: 1 × X₂)", "what_changes": "the halogen X", "here": "Cl"}], "method": "The structures were to be converged with r²SCAN+rVV10 on a slab, in the DFT code, after any search for them with a learned potential.", "no_result": "The step wasn't searched, since the product of the earlier step (*Ge)₃GeCl + Cl₂(g) → (*Ge)₂GeCl₂ + *GeCl rearranged as it relaxed. ", "run_times": ["search for the lowest product with the learned potential PET-MAD and D3(BJ), 2 runs (74 atoms): 230 to 250 s each on 16 vCPUs (AMD EPYC).", "r²SCAN+rVV10 relaxation, with the learned potential PET-MAD choosing the steps, 3 runs (72 to 74 atoms): 84 to 90 s each on 16 vCPUs (AMD EPYC, Intel Xeon).", "r²SCAN+rVV10 single point, with a search for lower electronic states, 3 runs (72 to 74 atoms): 91 to 204 s each on 16 vCPUs (AMD EPYC, Intel Xeon).", "r²SCAN+rVV10 relaxation of a molecule in the DFT code, with the learned potential PET-MAD choosing the steps (2 atoms): 10 s on 8 vCPUs (AMD EPYC).", "r²SCAN+rVV10 single point of a molecule in the DFT code, with a search for lower electronic states (2 atoms): 13 s on 8 vCPUs (AMD EPYC)."]}